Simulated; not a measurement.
{"series": "Wet etching by peracetic acid with HF, as an oxidant, with 3 further water molecules: Ge–GeH₃, with H or OH on the centre", "what_changes": "the number of OH groups on the centre", "about": "These values are gathered from the members' own records, and the series may have further members that aren't given here. A pair of members is compared in the methods that have both. The methods disagree on it if two put it in opposite orders, each by more than any stated margin, and it's otherwise too close to tell if one is within that margin. Signs are counted likewise. A percentage is null where the mean size is within the margin. Agreement between methods doesn't show that they're right.", "quantities": [{"quantity": "the free-energy barrier at 25 °C, in kJ/mol, as the largest rise from the separate reactants, their complex or an intermediate", "methods_and_checks": ["Each cluster is a free molecule, whose name gives the bond that breaks after a dash, or as atoms 1 and 2 of its SMILES, and one step's rate isn't a film's etch rate. The functionals' values are def2-TZVPD single points by PySCF 2.15.1, in SMD water unless another continuum is named, on B3LYP-D4's structures, which a learned potential proposed, and with B3LYP-D4's vibrations. Any CCSD(T) is Psi4 1.11's DLPNO, with MP2's correction to the basis limit and ωB97M-V's solvation. The separate reactants are the cluster alone, and the etchant with its waters, each at 1 mol/L but for water, which is pure. Every method's barrier is along the path whose top is the lowest found by ωB97M-V, though it may start from a minimum beside that path, and every method's highest free energy is on that same path, which needn't be the lowest by the other methods. These calculations missed their check against measurements. ωB97M-V's barriers are 13 kJ/mol (17%) off on average for molecules in water, and order 49 of 53 clearly different pairs rightly, but its differences are about as far off as the measured ones are large. Against films' etch rates it's 27 kJ/mol (30%) off for Si, Ge and their compounds, and 44 (54%) too low for metals' oxides. It orders only 24 of 35 clear pairs of films rightly, and wrongly makes nitride faster than silica in dilute HF, and Ge slower than Si in H₂O₂.", "In our oxidations by peroxides, ωB97M-V is on average 14 kJ/mol (about 12% of the barrier) above CCSD(T) at 100 highest saddles whose O–O is over 1.7 Å, by up to 49, but on average level with it at 292 shorter ones. So a barrier with a long O–O is probably too high, and its choice between two mechanisms with unlike O–O lengths is unreliable.", "The products' complex is the lowest oxidised form that was found, which may lie further steps beyond the last saddle.", "The etchant's parts start together, and the cost of bringing them together from a dilute bath is left out."], "members": [{"member": "GeH₃–GeH₃", "note": "Oxidation in one step. Its zero leaves out the coming together of C₂H₄O₃ and HF from a dilute bath, whose free energy is +7 kJ/mol by ωB97M-V at 1 mol/L, from three waters round each. Its record lists a doubt.", "ωB97M-V": 160.0, "PBE0-D3(BJ)": 134.7, "r²SCAN-D4": 95.7, "LC-ωPBE-D3(BJ)": 183.1, "ωB97M-V in C-PCM": 171.4}, {"member": "GeH₂(OH)–GeH₃", "note": "Oxidation in several steps. Its zero leaves out the coming together of C₂H₄O₃ and HF from a dilute bath, whose free energy is +7 kJ/mol by ωB97M-V at 1 mol/L, from three waters round each.", "ωB97M-V": 110.2, "PBE0-D3(BJ)": 95.6, "r²SCAN-D4": 65.5, "LC-ωPBE-D3(BJ)": 135.3, "ωB97M-V in C-PCM": 109.6}, {"member": "Ge(OH)₃–GeH₃", "note": "Oxidation in several steps. Its zero leaves out the coming together of C₂H₄O₃ and HF from a dilute bath, whose free energy is +7 kJ/mol by ωB97M-V at 1 mol/L, from three waters round each.", "ωB97M-V": 95.6, "PBE0-D3(BJ)": 87.0, "LC-ωPBE-D3(BJ)": 123.3, "ωB97M-V in C-PCM": 92.5}]}, {"quantity": "the path's highest free energy above the separate reactants at 25 °C, in kJ/mol", "methods_and_checks": ["Each cluster is a free molecule, whose name gives the bond that breaks after a dash, or as atoms 1 and 2 of its SMILES, and one step's rate isn't a film's etch rate. The functionals' values are def2-TZVPD single points by PySCF 2.15.1, in SMD water unless another continuum is named, on B3LYP-D4's structures, which a learned potential proposed, and with B3LYP-D4's vibrations. Any CCSD(T) is Psi4 1.11's DLPNO, with MP2's correction to the basis limit and ωB97M-V's solvation. The separate reactants are the cluster alone, and the etchant with its waters, each at 1 mol/L but for water, which is pure. Every method's barrier is along the path whose top is the lowest found by ωB97M-V, though it may start from a minimum beside that path, and every method's highest free energy is on that same path, which needn't be the lowest by the other methods. These calculations missed their check against measurements. ωB97M-V's barriers are 13 kJ/mol (17%) off on average for molecules in water, and order 49 of 53 clearly different pairs rightly, but its differences are about as far off as the measured ones are large. Against films' etch rates it's 27 kJ/mol (30%) off for Si, Ge and their compounds, and 44 (54%) too low for metals' oxides. It orders only 24 of 35 clear pairs of films rightly, and wrongly makes nitride faster than silica in dilute HF, and Ge slower than Si in H₂O₂.", "In our oxidations by peroxides, ωB97M-V is on average 14 kJ/mol (about 12% of the barrier) above CCSD(T) at 100 highest saddles whose O–O is over 1.7 Å, by up to 49, but on average level with it at 292 shorter ones. So a barrier with a long O–O is probably too high, and its choice between two mechanisms with unlike O–O lengths is unreliable.", "The products' complex is the lowest oxidised form that was found, which may lie further steps beyond the last saddle.", "The etchant's parts start together, and the cost of bringing them together from a dilute bath is left out."], "members": [{"member": "GeH₃–GeH₃", "ωB97M-V": 160.0, "PBE0-D3(BJ)": 134.7, "r²SCAN-D4": 95.7, "LC-ωPBE-D3(BJ)": 183.1, "ωB97M-V in C-PCM": 171.4}, {"member": "GeH₂(OH)–GeH₃", "ωB97M-V": 110.2, "PBE0-D3(BJ)": 95.6, "r²SCAN-D4": 65.5, "LC-ωPBE-D3(BJ)": 135.3, "ωB97M-V in C-PCM": 109.6}, {"member": "Ge(OH)₃–GeH₃", "ωB97M-V": 95.6, "PBE0-D3(BJ)": 87.0, "LC-ωPBE-D3(BJ)": 123.3, "ωB97M-V in C-PCM": 92.5}]}]}